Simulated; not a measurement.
{"formula": "LiCmCl4", "space_group": "I4_1/a", "property": "effective masses", "method": {"name": "r²SCAN without spin–orbit coupling or phonons, as the bare bands' conductivity masses, averaged over each edge's carriers at 300 K", "program": "The DFT code and BoltzTraP2 26.3.1"}, "notes": ["A carrier's mass is the harmonic mean over directions.", "The distance to the next band is the least at one k-point, among the states within 0.1 eV of the edge.", "A density-of-states mass is that of one band with both spins which would hold as many carriers.", "The moments are held in their order, which a real crystal may have lost at 300 K. Another order, even of nearly the same energy, can halve or double a heavy mass.", "Values are capped at 50 mₑ. A heavier mass is only rough, and the interpolation's noise can make it far too light.", "In reality an actinide's 5f bands are much changed by spin–orbit coupling and by correlation, which are left out, so the figures for any edge that is made of them are only a rough guide.", "Coordinates of k are in the reciprocal axes of the conventional cell.", "The remaining notes are on the crystal's structure and ground state.", "Nearly all the compounds of Cm from which the hull is built are copies of like elements' compounds, so a missing competing phase is likelier than usual.", "The gap of a halide in r²SCAN is typically 25 to 35% too narrow, by our tests.", "With spin–orbit coupling a gap in r²SCAN is usually too narrow, so it needn't be nearer the real one than the gap without.", "r²SCAN can choose the wrong magnetic order, or give one to a crystal that really has none."], "caution": "Some of these results are doubtful; see the notes after them.", "structure": {"origin_choice": 2, "cell": {"a": 6.513, "c": 13.341}, "sites": [["Li", "4a", 0, 0.25, 0.125], ["Cm", "4b", 0, 0.25, 0.625], ["Cl", "16f", 0.1684, 0.0307, 0.795]], "relaxed_in": "r²SCAN", "starting_structure": "a guess, made by putting other elements into another crystal's structure, with its cell estimated from like compounds, by learned potentials and a fit to DFT's volumes"}, "values": {"electron_mass_mₑ": "over 50", "electron_masses_by_direction_mₑ": {"in the ab plane": "over 50", "along c": "over 50"}, "electron_density_of_states_mass_mₑ": 34, "effective_density_of_conduction_states_at_300_K_per_cm3": 4.9e+21, "conduction_bottom_at": "near k = (0.45, 0.1, 0)", "distance_to_the_next_conduction_band_of_its_spin_eV": 0.0, "distance_to_the_conduction_bottom_of_the_other_spin_eV": 1.23, "hole_mass_mₑ": 3.6, "hole_masses_by_direction_mₑ": {"in the ab plane": 3.6, "along c": 3.6}, "hole_density_of_states_mass_mₑ": 4.7, "effective_density_of_valence_states_at_300_K_per_cm3": 2.6e+20, "valence_top_at": "near k = (0.22, 0.19, 1)", "distance_to_the_next_valence_band_of_its_spin_eV": 0.0, "distance_to_the_valence_top_of_the_other_spin_eV": 0.15}, "ground_state": {"method": "r²SCAN", "program": "dft", "energy_above_hull_meV_per_atom": 5, "magnetic_order": "ferromagnetic", "kind_of_order_is_decided_in_this_method": false}, "notes_on_the_results": {"notes": ["Electrons, whose edge lies at a point near k = (0.45, 0.1, 0): 110 mₑ in the ab plane and 84 along c, with a harmonic mean of 100. Their density-of-states mass, that of one band with both spins which would hold as many carriers as all their valleys do, is 33.8 mₑ. At the edge's own wavevector, the next band of its spin lies 0.03 eV higher. Among the states within 0.1 eV of the edge, that vertical distance falls to zero. The other spin's edge lies about 1.23 eV higher.", "The interpolation failed our checks on a uniform k-mesh of 200 points, so these masses are from one of 600, with any finer points near the band edges.", "The remaining notes are on the crystal's structure and ground state.", "The magnetic order is undecided, since the lowest states are too close to rank with confidence."], "on_the_method": {"known_error": "We have no test on magnets or on bands as narrow as its electrons' and holes', whose masses depend strongly on the functional, and whose real carriers often hop as small polarons."}}, "run_times": {"this_property": ["r²SCAN single point with band energies, 14 runs (12 atoms, 128 k-points, spin-polarised): from 14 s (bands at 9 k-points) to 75 s (bands at 303 k-points) on 16 vCPUs, summing to 10 min.", "r²SCAN single point with band energies, 2 runs (12 atoms, 128 k-points, bands at 2 k-points, spin-polarised): 57 to 65 s each on 4 vCPUs (Intel Xeon).", "BoltzTraP2, band interpolation and Boltzmann transport (12 atoms, 24 bands, 500 irreducible k-points): 25 s on 4 vCPUs (Intel Xeon).", "BoltzTraP2, band interpolation and Boltzmann transport (12 atoms, 24 bands, 1,485 irreducible k-points): 1.9 min on 32 vCPUs (Intel Xeon).", "Together these used 3.9 vCPU-hours."]}}